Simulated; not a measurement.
{"series": "Adsorption of COS on bare oxides", "what_changes": "the oxide", "about": "These values are gathered from the members' own records, and the series may have further members that aren't given here. A pair of members is compared in the methods that have both. The methods disagree on it if two put it in opposite orders, each by more than any stated margin, and it's otherwise too close to tell if one is within that margin. Signs are counted likewise. A percentage is null where the mean size is within the margin. Agreement between methods doesn't show that they're right.", "quantities": [{"quantity": "adsorption energy, in eV", "methods_and_checks": ["Plane-wave PAW DFT, with one adsorbate in a periodic slab's cell. A learned potential proposed the poses, r²SCAN+rVV10 relaxed the best, and the other functionals took its lowest structure, which they relaxed again on metals and left as it was elsewhere, so another form may be lower in them. Each value is for the lowest structure found in which the adsorbate stays whole, counted from the clean slab and the free adsorbate, and is negative for binding. A member that reacted in every start, or in effect in its lowest structure, is missing. Reactions weren't searched for and no barrier was calculated, so a member with no remark on a lower product may be only metastable too. Members can also differ in their cell, as each one's coverage shows, and unlike surfaces in their slab's thickness and in how fully they're ended."], "members": [{"member": "bare α-Al₂O₃(0001)", "note": "0.7 per nm²; C bonded to the surface's O at 1.37 Å; its class is unchecked against measurements", "r²SCAN+rVV10": -1.5, "rev-vdW-DF2": -1.37, "RPBE-D3": -1.16, "HSE06-D3": -1.59, "ωB97M-V": -1.51}, {"member": "bare anatase TiO₂(101)", "note": "0.9 per nm²; O bonded to the surface's Ti at 2.42 Å; its class is unchecked against measurements", "r²SCAN+rVV10": -0.5, "rev-vdW-DF2": -0.38, "RPBE-D3": -0.31, "HSE06-D3": -0.51, "ωB97M-V": -0.5}, {"member": "bare monoclinic ZrO₂(-111)", "note": "0.8 per nm²; O bonded to the surface's Zr at 2.23 Å; its class is unchecked against measurements", "r²SCAN+rVV10": -1.41, "rev-vdW-DF2": -1.12, "RPBE-D3": -0.63, "HSE06-D3": -1.58, "ωB97M-V": -1.52}, {"member": "bare monoclinic HfO₂(-111)", "note": "0.8 per nm²; O bonded to the surface's Hf at 2.20 Å; its class is unchecked against measurements", "r²SCAN+rVV10": -1.44, "rev-vdW-DF2": -1.11, "RPBE-D3": -0.65, "HSE06-D3": -1.58, "ωB97M-V": -1.54}], "agreement": {"margin": 0.05, "all methods": {"on_each_member's_sign": {"agree": 4, "disagree": 0}, "on_each_pair's_order": {"agree": 3, "disagree": 0, "too_close_to_tell": 3}}, "rev-vdW-DF2 against r²SCAN+rVV10": {"on_each_member's_sign": {"agree": 4, "disagree": 0}, "on_each_pair's_order": {"agree": 5, "disagree": 0, "too_close_to_tell": 1}, "mean_difference": 0.217, "mean_absolute_difference_as_percent_of_the_mean_size": 17.9, "mean_absolute_difference_in_changes_between_members_as_percent_of_their_mean_size": 26.1}, "RPBE-D3 against r²SCAN+rVV10": {"on_each_member's_sign": {"agree": 4, "disagree": 0}, "on_each_pair's_order": {"agree": 5, "disagree": 0, "too_close_to_tell": 1}, "mean_difference": 0.525, "mean_absolute_difference_as_percent_of_the_mean_size": 43.3, "mean_absolute_difference_in_changes_between_members_as_percent_of_their_mean_size": 73.9}, "HSE06-D3 against r²SCAN+rVV10": {"on_each_member's_sign": {"agree": 4, "disagree": 0}, "on_each_pair's_order": {"agree": 3, "disagree": 0, "too_close_to_tell": 3}, "mean_difference": -0.103, "mean_absolute_difference_as_percent_of_the_mean_size": 8.5, "mean_absolute_difference_in_changes_between_members_as_percent_of_their_mean_size": 17.5}, "ωB97M-V against r²SCAN+rVV10": {"on_each_member's_sign": {"agree": 4, "disagree": 0}, "on_each_pair's_order": {"agree": 3, "disagree": 0, "too_close_to_tell": 3}, "mean_difference": -0.055, "mean_absolute_difference_as_percent_of_the_mean_size": 4.5, "mean_absolute_difference_in_changes_between_members_as_percent_of_their_mean_size": 13.9}}}]}